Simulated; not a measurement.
{"formula": "Pd2Ag3", "space_group": "P4/mmm", "property": "Bader charges", "method": {"name": "r²SCAN, with Bader's analysis of the density", "program": "our DFT code", "known_error": "In our tests on over 100 crystals, our DFT code's and VASP's mean charges of an element differed by 0.01 e in the median, and by about 0.3 e at most, in perchlorates, where our DFT code's match a calculation with all the electrons."}, "notes": ["Sites are numbered by element in the order of the structure's list, and are given only where an element's atoms differ by 0.05 e or more.", "A Bader charge is not an oxidation state: in a salt it's usually smaller, and in an alloy it also counts how the atoms share the space.", "Our own script averages the atoms' charges, and gives any maximum of the density on a bond between two like atoms of a non-metal or metalloid to those atoms.", "Electrons between the atoms, as in an electride, count as an atom's unless the density has a maximum there."], "structure": {"cell": {"a": 3.199, "c": 15.99}, "sites": [["Pd", "2g", 0, 0, 0.2035], ["Pd", "2g", 0, 0, 0.4012], ["Ag", "1a", 0, 0, 0], ["Ag", "1d", 0.5, 0.5, 0.5], ["Ag", "2h", 0.5, 0.5, 0.1052], ["Ag", "2h", 0.5, 0.5, 0.3029]], "relaxed_in": "r²SCAN", "starting_structure": "a guess, made by putting other elements into another crystal's structure, and relaxing or resizing it with learned potentials"}, "values": {"mean_charges_e": {"Pd": -0.14, "Ag": 0.09}, "charges_of_unlike_sites_e": {"Ag1": 0.07, "Ag2": 0.12, "Ag3": 0.06, "Ag4": 0.11}, "mean_basin_volumes_Å3": {"Pd": 16.7, "Ag": 16.2}}, "ground_state": {"method": "r²SCAN", "program": "our DFT code", "energy_above_hull_meV_per_atom": 39, "magnetic_order": "none"}, "run_times": {"this_property": ["Our DFT code, r²SCAN single point with Bader charges (10 atoms, 512 k-points): 22 s on 4 vCPUs (AMD EPYC)."]}}